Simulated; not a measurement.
{"formula": "Ra2CeAg5S6", "space_group": "C2/m", "property": "magnetic ground state among collinear orders", "method": {"name": "r²SCAN", "program": "dft", "known_error": "On compounds of Ce, Yb and the actinides in our tests, it told rightly whether a magnet has a net moment or is an antiferromagnet in 29 of 41, and gave moments to 30 of 43 that have no magnetic order."}, "notes": ["The moments are spins alone, and a site's is that within a sphere whose radius is about 0.4 of its atom's shortest bond.", "The values with spin–orbit coupling rest on a further run, with no atom moved and the spins started along c. All the others leave it out. A small change in Ce's spin doesn't show that the coupling matters little.", "Nearly all the compounds of Ra from which the hull is built are copies of like elements' compounds, so a missing competing phase is likelier than usual.", "r²SCAN leaves the 4f electron of trivalent Ce at the Fermi level, which can make an insulator a metal. A partly filled 4f shell has several states in r²SCAN, and a calculation can end in one that is up to 0.1 eV per atom above the lowest.", "The moment on Ce is the spin alone, without the orbital moment, which opposes the spin and is usually larger."], "caution": "Some of these results are doubtful; see the notes after them.", "structure": {"cell": {"a": 14.181, "b": 4.32, "c": 11.234, "beta": 93.86}, "sites": [["Ag", "2a", 0, 0, 0], ["Ag", "4i", 0.0227, 0, 0.2532], ["Ag", "4i", 0.3621, 0, 0.0375], ["Ra", "4i", 0.2496, 0, 0.7125], ["Ce", "2d", 0, 0.5, 0.5], ["S", "4i", 0.1285, 0, 0.4496], ["S", "4i", 0.1582, 0, 0.0917], ["S", "4i", 0.4208, 0, 0.2582]], "relaxed_in": "r²SCAN", "starting_structure": "a guess, made by putting other elements into another crystal's structure, with its cell estimated from like compounds, by learned potentials and a fit to DFT's volumes"}, "values": {"magnetic_order": "antiferromagnetic", "kind_of_order_is_decided_in_this_method": false, "net_moment_μB_per_formula_unit": 0.0, "site_moments_μB": {"Ce": [1.01, -1.01]}, "with_spin_orbit": {"sizes_of_spin_moments_μB": {"Ce": 1.0}}, "without_it_on_the_same_k_points": {"sizes_of_spin_moments_μB": {"Ce": 1.01}}, "list_of_orders": [{"order": "the ground state's order (spins opposed in all of the Ce–Ce pairs at 4.32 Å, half at 7.41 Å and none at 11.23 Å)", "energy_meV_per_magnetic_atom": -0.5}, {"order": "spins opposed in all of the Ce–Ce pairs at 4.32 Å, half at 7.41 Å and all at 11.23 Å", "energy_meV_per_magnetic_atom": -0.5}, {"order": "spins opposed in none of the Ce–Ce pairs at 4.32 Å, all at 7.41 Å and all at 11.23 Å", "energy_meV_per_magnetic_atom": -0.3}, {"order": "spins opposed in none of the Ce–Ce pairs at 4.32 Å, all at 7.41 Å and none at 11.23 Å", "energy_meV_per_magnetic_atom": -0.2}, {"order": "parallel spins", "energy_meV_per_magnetic_atom": 0}]}, "ground_state": {"method": "r²SCAN", "program": "dft", "energy_above_hull_meV_per_atom": 0}, "notes_on_the_results": {"notes": ["By their coarse meshes of k-points, the list's energies can be several meV off.", "The lowest orders that were compared lie within 1 meV per magnetic atom of each other, so in this method the crystal would order only below about 10 K, if at all, unless other pairs of spins couple more strongly.", "The magnetic order is undecided, since the lowest states are too close to rank with confidence. One of them has a net moment of 1.0 μB per formula unit, and the values are for another. Spins are opposed in all of the Ce–Ce pairs at 4.32 Å. The spins form alternating (110) layers, 4.1 Å apart.", "This is the lowest state found from seven collinear starts. The list's distances and energies, per Ce, are from rougher runs with fewer k-points, on the structure relaxed from parallel spins. With the full k-points, and relaxed only where that promised a gain, this state lies 0.3 meV per Ce below parallel spins. Relaxing this order promised next to no gain, so its structure is the one to which the parallel start relaxed. The list leaves out further states, from −0.2 up.", "Beside the open 4f shell of trivalent Ce, the gap in r²SCAN usually opens at the 4f levels, and one of this size was typically a third of HSE06's in our tests."]}}